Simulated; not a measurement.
{"material": "Pm-3m Ca₃SnO(100) on F-43m SiC(100)", "family": "junctions of semiconductors and insulators", "design": {"substrate": "SiC", "film": "Ca3SnO", "fit": 1}, "method": "One abrupt interface between two stoichiometric slabs in vacuum, at 0 K, with the film strained to the substrate. Indices are on the axes of each space group's standard setting. Each crystal was relaxed beforehand in r²SCAN+rVV10 in VASP. The learned potential PET-MAD ranked its faces and endings, and with D3 chose the arrangement, and but for magnetic metals and some other magnets set the film's thinning and inner displacements and each slab's far face, which DFT holds as they are. r²SCAN+rVV10 in our DFT code (PAW, 480 eV, dipole correction) relaxed up to 6 Å on each side of the interface, and the same atoms of each slab alone, for up to three pairs of endings. The values are those of the pair with the highest work of separation less the cost of its two cuts, which is the potential's less what the bare slabs gain in DFT. Band edges are those of the unstrained bulk crystals in HSE06, plus any spin–orbit shift from r²SCAN in VASP, lined up by the atoms' potentials in each slab's middle, and followed to the interface along any field there.", "check_against_measurements": {"summary": "The valence offsets were compared with published measurements on 103 pairs, whatever face was measured, and the conduction offsets on 40, many of them derived from measured gaps. They were 0.91 and 0.93 eV off (root mean square). Half of the valence offsets were within 0.38 eV, but 19 missed by over 1 eV, and the worst by 3.9 eV. Sorted afterwards, those with a face that is said to be made neutral by a partly filled plane, or with a warning of a field, did no better than predicting no change, and those with a gap of over 6 eV were about 1.2 eV off. The work and the dipole are unchecked. About a fifth of the library was added after this comparison: most of its magnets, ordered alloys and semimetals, every crystal of over 24 atoms, and those with Pr, Nd or a noble gas.", "properties": {"valence offset": {"bar": "missed, with a mean error in a change of 0.92 eV, against a bar of 0.35 and 1.76 for predicting no change", "least_change_taken_as_resolved": "0.95 eV"}, "conduction offset": {"bar": "missed, with a mean error in a change of 0.70 eV, against a bar of 0.35 and 1.42 for predicting no change", "least_change_taken_as_resolved": "0.95 eV"}}}, "known_limit": "Our DFT code often warns that a k-mesh, which is shifted off Γ, lacks the crystal's symmetry. For 107 bulk crystals with that warning, the HSE06 gaps were within 0.1 eV of VASP's. Its effect on the slabs is untested.", "warnings": ["Nothing tests how far the two crystals would react in time, or whether this interface could be grown. Other faces, endings or oxygen contents can give very different values."], "caution": "Some of these results are doubtful; see the notes after them.", "substrate": {"formula": "SiC", "space_group": "F-43m", "lattice_lengths_A": [4.35, 4.35, 4.35], "face": "(100)", "cells_in_the_ending": 2, "outer_planes_before_relaxing": "Si, C₂ at 1.1 Å, Si₂ at 2.2 Å", "on_the_relaxed_bare_face": "each element's outermost atom lies at a depth of 0.0 Å for Si and 1.4 Å for C", "hse06_gap_eV": 2.22, "r2scan_rvv10_gap_without_spin_orbit_coupling_eV": 1.68, "spin_orbit_coupling_included": false, "bare_ionisation_energy_eV": 6.13, "bare_electron_affinity_eV": 3.91}, "film": {"formula": "Ca3SnO", "space_group": "Pm-3m", "lattice_lengths_A": [4.809, 4.809, 4.809], "face": "(100)", "cells_in_the_ending": 2, "outer_planes_before_relaxing": "Ca₂O, Ca₂Sn₂ at 2.4 Å", "on_the_relaxed_bare_face": "each element's outermost atom lies at a depth of 0.0 Å for O, 0.0 Å for Ca and 2.1 Å for Sn", "note": "The lattice lengths are the unstrained crystal's, and the bare levels the strained film's.", "hse06_gap_eV": 0.24, "r2scan_rvv10_gap_without_spin_orbit_coupling_eV": 0.12, "spin_orbit_coupling_included": true, "bare_ionisation_energy_eV": 1.67, "bare_electron_affinity_eV": 1.43}, "fit": "4 cells of Ca₃SnO(100) on 10 of SiC(100), with [001] along [02-1], in 94.6 Å² and 280 atoms; the film is strained by +1.1% and +1.1% in the plane and −0.5% along its normal", "values": {"valence_offset_eV": 1.59, "conduction_offset_eV": -0.39, "work_of_separation_J_per_m2": 2.41, "shortest_distance_across_A": 1.6, "interface_dipole_eV": -2.87, "alignment": "straddling (type I), with the lower conduction edge in Ca₃SnO and the higher valence edge in Ca₃SnO"}, "standard_errors": {}, "definitions": {"valence_offset_eV": "The film's valence edge less the substrate's.", "conduction_offset_eV": "The film's conduction edge less the substrate's.", "work_of_separation_J_per_m2": "The energy to part the interface into two relaxed slabs, with the film still strained.", "shortest_distance_across_A": "The shortest distance between an atom of the substrate and one of the film.", "interface_dipole_eV": "How far joining raises the film's levels against the substrate's, from where a common vacuum level puts them."}, "search": ["the learned potential PET-MAD, with D3's dispersion, relaxed 32 placings of 2 pairs of endings, and has a work of separation of 2.48 J/m² for this one", "SiC(100) is made neutral by a partly filled outer plane, and ends, before relaxing and in 2 cells of its face, in Si, C₂ at 1.1 Å, Si₂ at 2.2 Å", "Ca₃SnO(100) is made neutral by a partly filled outer plane, and ends, before relaxing and in 2 cells of its face, in Ca₂O, Ca₂Sn₂ at 2.4 Å"], "other_endings": ["in the same DFT with SiC ending in C, Si₂ at 1.1 Å, C₂ at 2.2 Å, which ranks 0.71 J/m² behind: valence offset +2.30 eV, conduction offset +0.32 eV, dipole −3.98 eV and work of separation 2.18 J/m², with a bare ionisation energy of 7.95 eV for SiC and O–C nearest across (its joined cell's furthest atom, of Ca, moved 1.92 Å; less sure, for a field in a slab, charge in r²SCAN's own bands, states deep in a bare slab's gap, a rearranged joined cell and the start of a reaction or of mixing)"], "bonding": "shortest distance across 1.60 Å (O–Si, the film's atom first); contacts within 1.17 times their covalent radii and 0.7 Å of both atoms' shortest: O–Si 2.1 per nm² at 1.60 Å, Ca–C 8.5 per nm² at 2.31–2.86 Å, Sn–Si 1.1 per nm² at 2.66 Å, Ca–Si 3.2 per nm² at 2.99–3.10 Å", "structure": {"cell_A": [[-3.076, 9.228, 0.0], [-9.228, -3.076, 0.0], [0.0, 0.0, 57.6]], "symbols": "Si C C Si Si C C Si Si C C Si Si C C Si Si C C Si Si C C Si Si C C Si Si C C Si Si C C Si Si C C Si Si C C Si Si C C Si Si C C Si Si C C Si Si C C Si Si C C Si Si C C Si Si C C Si Si C C Si Si C C Si Si C C Si Si C C Si Si C C Si Si C C Si Si C C Si Si C C Si Si C C Si Si C C Si Si C C Si Si C C Si Si C C Si Si C C Si Si C C Si Si C C Si Si C C Si Si C C Si Si C C Si Si C C Si Si C C Si Si C C Si Si C C Si Si C C Si Si C C Si Si C C Si Si C C Si Ca Ca O Ca Sn Ca Sn Ca Ca O Ca Ca O Ca Sn Ca Sn Ca Ca O Ca Ca O Ca Sn Ca Sn Ca Ca O Ca Ca O Ca Sn Ca Sn Ca Ca O Ca Ca O Ca Sn Ca Sn Ca Ca O Ca Ca O Ca Sn Ca Sn Ca Ca O Ca Ca O Ca Sn Ca Sn Ca Ca O Ca Ca O Ca Sn Ca Sn Ca Ca O Ca Ca O Ca Sn Ca Sn Ca Ca O Ca Ca O Ca Sn Ca Sn Ca Ca O", "substrate_atoms": 180, "positions_from_the_learned_potential_A": [[-7.7, 4.62, 6.52], [-7.69, 3.75, 8.16], [-4.61, 2.41, 8.16], [-9.23, 3.08, 9.1], [-6.15, 3.08, 9.1], [-6.07, 4.62, 10.2], [-6.23, 1.54, 10.21], [-7.69, 4.62, 11.27], [-7.69, 1.54, 11.34], [-7.69, 3.09, 12.39], [-4.61, 3.06, 12.39], [-9.23, 3.08, 13.47], [-6.15, 3.08, 13.47], [-6.15, 4.61, 14.56], [-6.15, 1.54, 14.56], [-7.69, 4.61, 15.65], [-7.69, 1.54, 15.65], [-7.69, 3.08, 16.74], [-4.61, 3.08, 16.74], [-9.23, 3.08, 17.82], [-6.15, 3.08, 17.82], [-6.15, 4.61, 18.91], [-6.15, 1.54, 18.91], [-7.69, 4.61, 20.0], [-7.69, 1.54, 20.0], [-7.7, 3.08, 21.1], [-4.64, 3.06, 21.07], [-9.24, 3.08, 22.19], [-6.16, 3.07, 22.2], [-6.13, 4.65, 23.28], [-6.18, 1.52, 23.27], [-7.67, 4.62, 24.38], [-7.76, 1.51, 24.38], [-7.78, 3.1, 25.42], [-4.72, 3.11, 25.38], [-6.23, 2.83, 26.21], [-7.7, -1.53, 6.52], [-7.69, -2.41, 8.16], [-7.69, 5.49, 8.16], [-9.23, -3.07, 9.1], [-9.23, 6.15, 9.1], [-6.07, -1.54, 10.2], [-9.31, 4.62, 10.21], [-7.69, -1.54, 11.27], [-10.77, 4.62, 11.34], [-10.77, 6.17, 12.39], [-7.69, 6.14, 12.39], [-12.3, 6.15, 13.47], [-9.23, 6.15, 13.47], [-6.15, -1.54, 14.56], [-9.23, 4.61, 14.56], [-7.69, -1.54, 15.65], [-10.77, 4.61, 15.65], [-10.77, 6.15, 16.74], [-7.69, 6.15, 16.74], [-3.08, 9.23, 17.82], [-9.23, 6.15, 17.82], [-6.15, -1.54, 18.91], [-9.23, 4.61, 18.91], [-7.69, -1.54, 20.0], [-10.77, 4.61, 20.0], [-10.74, 6.16, 21.07], [-7.69, 6.15, 21.1], [-9.22, -3.04, 22.12], [-9.23, 6.16, 22.2], [-6.11, -1.53, 23.29], [-9.25, 4.61, 23.31], [-7.67, -1.49, 24.36], [-10.87, 4.59, 24.34], [-10.76, 6.16, 25.45], [-7.61, 6.19, 25.49], [-9.17, 5.86, 26.25], [-1.55, 4.62, 6.52], [-1.54, 3.75, 8.16], [-7.69, -0.66, 8.16], [-3.08, 3.08, 9.1], [-9.23, 0.0, 9.1], [-9.15, 1.54, 10.2], [-9.31, -1.54, 10.21], [-10.77, 1.54, 11.27], [-1.54, 1.54, 11.34], [-1.54, 3.09, 12.39], [-7.69, -0.01, 12.39], [-3.08, 3.08, 13.47], [-9.23, 0.0, 13.47], [-9.23, 1.54, 14.56], [-9.23, -1.54, 14.56], [-1.54, 4.61, 15.65], [-1.54, 1.54, 15.65], [-1.54, 3.08, 16.74], [-7.69, -0.0, 16.74], [-3.08, 3.08, 17.82], [-9.23, -0.0, 17.82], [-9.23, 1.54, 18.91], [-9.23, -1.54, 18.91], [-10.77, 1.54, 20.0], [-1.54, 1.54, 20.0], [-1.53, 3.07, 21.06], [-7.69, 0.0, 21.09], [-3.08, 3.03, 22.12], [-9.24, 0.01, 22.18], [-9.29, 1.56, 23.28], [-9.22, -1.55, 23.25], [-1.66, 4.55, 24.34], [-1.55, 1.55, 24.35], [-1.56, 3.05, 25.41], [-7.77, -0.0, 25.43], [-9.29, -0.38, 26.4], [-4.62, 7.7, 6.52], [-4.61, 6.82, 8.16], [-10.77, 2.41, 8.16], [-6.15, 6.16, 9.1], [-3.08, 6.15, 9.1], [-2.99, 7.69, 10.2], [-3.16, 4.62, 10.21], [-4.61, 7.69, 11.27], [-4.61, 4.62, 11.34], [-4.61, 6.17, 12.39], [-10.77, 3.06, 12.39], [-6.15, 6.15, 13.47], [-3.08, 6.15, 13.47], [-3.08, 7.69, 14.56], [-3.08, 4.61, 14.56], [-4.61, 7.69, 15.65], [-4.61, 4.61, 15.65], [-4.61, 6.15, 16.74], [-10.77, 3.08, 16.74], [-6.15, 6.15, 17.82], [-3.08, 6.15, 17.82], [-3.08, 7.69, 18.91], [-3.08, 4.61, 18.91], [-4.61, 7.69, 20.0], [-4.61, 4.61, 20.0], [-4.62, 6.15, 21.07], [-10.76, 3.08, 21.07], [-6.14, 6.16, 22.18], [-3.07, 6.14, 22.14], [-3.06, 7.75, 23.15], [-3.09, 4.54, 23.14], [-4.49, 7.69, 24.32], [-4.53, 4.6, 24.31], [-3.81, 6.13, 25.26], [-2.32, 6.12, 25.27], [-9.2, -2.81, 26.64], [-4.62, 1.55, 6.52], [-4.61, 0.67, 8.16], [-4.61, 8.57, 8.16], [-6.15, 0.0, 9.1], [-3.08, 0.0, 9.1], [-2.99, 1.54, 10.2], [-6.23, 7.69, 10.21], [-4.61, 1.54, 11.27], [-4.61, -1.54, 11.34], [-4.61, 0.02, 12.39], [-1.54, -0.01, 12.39], [-6.15, 0.0, 13.47], [-3.08, 0.0, 13.47], [-3.08, 1.54, 14.56], [-6.15, 7.69, 14.56], [-4.61, 1.54, 15.65], [-7.69, 7.69, 15.65], [-4.61, 0.0, 16.74], [-1.54, 0.0, 16.74], [-6.15, -0.0, 17.82], [-3.08, -0.0, 17.82], [-3.08, 1.54, 18.91], [-6.15, 7.69, 18.91], [-4.61, 1.54, 20.0], [-7.69, 7.69, 20.0], [-4.61, -0.01, 21.09], [-1.54, 0.01, 21.07], [-6.15, -0.0, 22.18], [-3.06, -0.02, 22.18], [-3.08, 1.53, 23.25], [-6.09, 7.67, 23.3], [-4.62, 1.53, 24.37], [-4.56, -1.51, 24.41], [-4.49, 0.03, 25.44], [-1.47, -0.03, 25.48], [-3.02, 0.25, 26.46], [-8.55, 0.79, 51.02], [-2.57, 5.35, 51.06], [-1.32, 3.19, 51.08], [-1.69, 3.07, 48.82], [-9.1, 3.16, 48.98], [-5.74, 1.72, 48.88], [-4.48, 4.71, 48.64], [-8.32, 0.86, 46.57], [-2.15, 5.48, 46.44], [-1.38, 3.18, 46.41], [-3.71, 2.4, 46.34], [-6.8, 3.93, 46.48], [-6.02, 1.63, 46.49], [-1.4, 3.17, 44.07], [-9.09, 3.17, 44.07], [-6.01, 1.63, 44.07], [-4.47, 4.7, 44.07], [-8.32, 0.86, 41.68], [-2.17, 5.47, 41.68], [-1.4, 3.17, 41.68], [-3.7, 2.4, 41.68], [-6.78, 3.94, 41.68], [-6.01, 1.63, 41.68], [-1.4, 3.17, 39.28], [-9.09, 3.17, 39.28], [-6.01, 1.63, 39.28], [-4.47, 4.7, 39.28], [-8.32, 0.86, 36.89], [-2.17, 5.47, 36.89], [-1.4, 3.17, 36.89], [-3.7, 2.4, 36.89], [-6.78, 3.94, 36.89], [-6.01, 1.63, 36.89], [-1.4, 3.17, 34.5], [-9.09, 3.17, 34.5], [-6.01, 1.63, 34.5], [-4.47, 4.7, 34.5], [-8.28, 0.84, 32.24], [-2.28, 5.48, 32.06], [-1.43, 3.06, 32.1], [-3.7, 2.43, 32.03], [-6.76, 4.01, 32.18], [-5.94, 1.64, 32.15], [-10.25, 0.05, 29.72], [-9.16, 3.03, 30.22], [-6.19, 1.9, 29.73], [-4.53, 4.82, 29.71], [-3.22, 3.39, 27.16], [-9.52, 2.84, 27.1], [-6.18, 1.95, 27.55], [-10.09, 5.4, 51.02], [-1.04, 0.73, 51.06], [-2.86, 7.81, 51.08], [-3.22, 7.69, 48.82], [-7.56, -1.45, 48.98], [-7.28, 6.34, 48.88], [-2.94, 0.09, 48.64], [-9.86, 5.48, 46.57], [-0.61, 0.87, 46.44], [-2.92, 7.79, 46.41], [-5.24, 7.01, 46.34], [-5.26, -0.68, 46.48], [-7.56, 6.24, 46.49], [-2.93, 7.78, 44.07], [-7.55, -1.45, 44.07], [-7.55, 6.24, 44.07], [-2.93, 0.09, 44.07], [-9.86, 5.47, 41.68], [-0.63, 0.86, 41.68], [-2.93, 7.78, 41.68], [-5.24, 7.01, 41.68], [-5.24, -0.68, 41.68], [-7.55, 6.24, 41.68], [-2.93, 7.78, 39.28], [-7.55, -1.45, 39.28], [-7.55, 6.24, 39.28], [-2.93, 0.09, 39.28], [-9.86, 5.47, 36.89], [-0.63, 0.86, 36.89], [-2.93, 7.78, 36.89], [-5.24, 7.01, 36.89], [-5.24, -0.68, 36.89], [-7.55, 6.24, 36.89], [-2.93, 7.78, 34.5], [-7.55, -1.45, 34.5], [-7.55, 6.24, 34.5], [-2.93, 0.09, 34.5], [-9.88, 5.46, 32.2], [-0.59, 0.83, 32.12], [-3.0, 7.81, 32.11], [-5.27, 7.02, 31.92], [-5.23, -0.7, 32.02], [-7.55, 6.26, 32.14], [-2.67, 7.9, 29.42], [-7.48, -1.44, 29.96], [-8.0, 5.83, 29.46], [-2.96, 0.17, 29.11], [-5.44, 6.47, 27.04], [-6.14, -0.26, 27.21], [-9.21, 5.07, 27.63]], "relaxed_positions_A": [[-7.7, 4.62, 6.52], [-7.69, 3.75, 8.16], [-4.61, 2.41, 8.16], [-9.23, 3.08, 9.1], [-6.15, 3.08, 9.1], [-6.07, 4.62, 10.2], [-6.23, 1.54, 10.21], [-7.69, 4.62, 11.27], [-7.69, 1.54, 11.34], [-7.69, 3.09, 12.39], [-4.61, 3.06, 12.39], [-9.23, 3.08, 13.47], [-6.15, 3.08, 13.47], [-6.15, 4.61, 14.56], [-6.15, 1.54, 14.56], [-7.69, 4.61, 15.65], [-7.69, 1.54, 15.65], [-7.69, 3.08, 16.74], [-4.61, 3.08, 16.74], [-9.23, 3.08, 17.82], [-6.15, 3.08, 17.82], [-6.15, 4.61, 18.91], [-6.15, 1.54, 18.91], [-7.69, 4.61, 20.0], [-7.69, 1.54, 20.0], [-7.7, 3.08, 21.11], [-4.63, 3.06, 21.08], [-9.24, 3.08, 22.2], [-6.16, 3.07, 22.2], [-6.14, 4.66, 23.28], [-6.19, 1.52, 23.28], [-7.67, 4.62, 24.39], [-7.76, 1.5, 24.4], [-7.83, 3.1, 25.44], [-4.75, 3.1, 25.39], [-6.28, 2.86, 26.24], [-7.7, -1.53, 6.52], [-7.69, -2.41, 8.16], [-7.69, 5.49, 8.16], [-9.23, -3.07, 9.1], [-9.23, 6.15, 9.1], [-6.07, -1.54, 10.2], [-9.31, 4.62, 10.21], [-7.69, -1.54, 11.27], [-10.77, 4.62, 11.34], [-10.77, 6.17, 12.39], [-7.69, 6.14, 12.39], [-12.3, 6.15, 13.47], [-9.23, 6.15, 13.47], [-6.15, -1.54, 14.56], [-9.23, 4.61, 14.56], [-7.69, -1.54, 15.65], [-10.77, 4.61, 15.65], [-10.77, 6.15, 16.74], [-7.69, 6.15, 16.74], [-3.08, 9.23, 17.82], [-9.23, 6.15, 17.82], [-6.15, -1.54, 18.91], [-9.23, 4.61, 18.91], [-7.69, -1.54, 20.0], [-10.77, 4.61, 20.0], [-10.75, 6.16, 21.08], [-7.69, 6.15, 21.1], [-9.22, -3.03, 22.12], [-9.22, 6.16, 22.2], [-6.1, -1.52, 23.29], [-9.24, 4.61, 23.31], [-7.65, -1.51, 24.36], [-10.84, 4.63, 24.33], [-10.74, 6.15, 25.46], [-7.57, 6.2, 25.51], [-9.14, 5.9, 26.27], [-1.55, 4.62, 6.52], [-1.54, 3.75, 8.16], [-7.69, -0.66, 8.16], [-3.08, 3.08, 9.1], [-9.23, 0.0, 9.1], [-9.15, 1.54, 10.2], [-9.31, -1.54, 10.21], [-10.77, 1.54, 11.27], [-1.54, 1.54, 11.34], [-1.54, 3.09, 12.39], [-7.69, -0.01, 12.39], [-3.08, 3.08, 13.47], [-9.23, 0.0, 13.47], [-9.23, 1.54, 14.56], [-9.23, -1.54, 14.56], [-1.54, 4.61, 15.65], [-1.54, 1.54, 15.65], [-1.54, 3.08, 16.74], [-7.69, 0.0, 16.74], [-3.08, 3.08, 17.82], [-9.23, 0.0, 17.82], [-9.23, 1.54, 18.91], [-9.23, -1.54, 18.91], [-10.77, 1.54, 20.0], [-1.54, 1.54, 20.0], [-1.53, 3.06, 21.07], [-7.7, -0.0, 21.1], [-3.08, 3.03, 22.12], [-9.25, 0.0, 22.2], [-9.29, 1.55, 23.31], [-9.23, -1.56, 23.28], [-1.64, 4.51, 24.38], [-1.56, 1.52, 24.39], [-1.56, 3.03, 25.52], [-7.75, -0.02, 25.45], [-9.22, -0.52, 26.39], [-4.62, 7.7, 6.52], [-4.61, 6.82, 8.16], [-10.77, 2.41, 8.16], [-6.15, 6.16, 9.1], [-3.08, 6.15, 9.1], [-2.99, 7.69, 10.2], [-3.16, 4.62, 10.21], [-4.61, 7.69, 11.27], [-4.61, 4.62, 11.34], [-4.61, 6.17, 12.39], [-10.77, 3.06, 12.39], [-6.15, 6.15, 13.47], [-3.08, 6.15, 13.47], [-3.08, 7.69, 14.56], [-3.08, 4.61, 14.56], [-4.61, 7.69, 15.65], [-4.61, 4.61, 15.65], [-4.61, 6.15, 16.74], [-10.77, 3.08, 16.74], [-6.15, 6.15, 17.82], [-3.08, 6.15, 17.82], [-3.08, 7.69, 18.91], [-3.08, 4.61, 18.91], [-4.61, 7.69, 20.0], [-4.61, 4.61, 20.0], [-4.61, 6.15, 21.08], [-10.76, 3.08, 21.08], [-6.14, 6.16, 22.18], [-3.07, 6.13, 22.15], [-3.06, 7.75, 23.15], [-3.08, 4.53, 23.17], [-4.51, 7.71, 24.3], [-4.55, 4.56, 24.32], [-3.78, 6.12, 25.17], [-2.34, 6.13, 25.22], [-9.19, -2.95, 26.66], [-4.62, 1.55, 6.52], [-4.61, 0.67, 8.16], [-4.61, 8.57, 8.16], [-6.15, 0.0, 9.1], [-3.08, 0.0, 9.1], [-2.99, 1.54, 10.2], [-6.23, 7.69, 10.21], [-4.61, 1.54, 11.27], [-4.61, -1.54, 11.34], [-4.61, 0.02, 12.39], [-1.54, -0.01, 12.39], [-6.15, 0.0, 13.47], [-3.08, 0.0, 13.47], [-3.08, 1.54, 14.56], [-6.15, 7.69, 14.56], [-4.61, 1.54, 15.65], [-7.69, 7.69, 15.65], [-4.61, 0.0, 16.74], [-1.54, 0.0, 16.74], [-6.15, 0.0, 17.82], [-3.08, 0.0, 17.82], [-3.08, 1.54, 18.91], [-6.15, 7.69, 18.91], [-4.61, 1.54, 20.0], [-7.69, 7.69, 20.0], [-4.61, -0.0, 21.1], [-1.55, 0.01, 21.07], [-6.15, 0.0, 22.19], [-3.07, -0.01, 22.19], [-3.09, 1.54, 23.27], [-6.1, 7.67, 23.29], [-4.64, 1.53, 24.38], [-4.55, -1.5, 24.41], [-4.5, 0.04, 25.45], [-1.49, -0.08, 25.51], [-3.05, 0.18, 26.49], [-8.6, 0.89, 50.99], [-2.62, 5.45, 51.03], [-1.37, 3.3, 51.04], [-1.73, 3.18, 48.78], [-9.14, 3.27, 48.94], [-5.79, 1.83, 48.84], [-4.53, 4.81, 48.61], [-8.37, 0.97, 46.53], [-2.2, 5.59, 46.4], [-1.42, 3.28, 46.37], [-3.75, 2.51, 46.3], [-6.84, 4.04, 46.44], [-6.07, 1.73, 46.46], [-1.44, 3.27, 44.03], [-9.13, 3.27, 44.03], [-6.05, 1.73, 44.03], [-4.52, 4.81, 44.03], [-8.36, 0.97, 41.64], [-2.21, 5.58, 41.64], [-1.44, 3.27, 41.64], [-3.75, 2.5, 41.64], [-6.82, 4.04, 41.64], [-6.05, 1.73, 41.64], [-1.44, 3.27, 39.25], [-9.13, 3.27, 39.25], [-6.05, 1.73, 39.25], [-4.52, 4.81, 39.25], [-8.36, 0.97, 36.85], [-2.21, 5.58, 36.85], [-1.44, 3.27, 36.85], [-3.75, 2.5, 36.85], [-6.82, 4.04, 36.85], [-6.05, 1.73, 36.85], [-1.44, 3.27, 34.46], [-9.13, 3.27, 34.46], [-6.05, 1.73, 34.46], [-4.52, 4.81, 34.46], [-8.31, 0.92, 32.24], [-2.32, 5.59, 32.07], [-1.47, 3.18, 32.1], [-3.76, 2.52, 32.05], [-6.79, 4.11, 32.14], [-5.99, 1.75, 32.13], [-10.37, 0.19, 29.79], [-9.18, 3.13, 30.23], [-6.24, 1.97, 29.73], [-4.52, 4.89, 29.7], [-3.33, 3.26, 27.21], [-9.63, 2.91, 27.1], [-6.18, 1.98, 27.57], [-10.14, 5.51, 50.99], [-1.08, 0.84, 51.03], [-2.9, 7.91, 51.04], [-3.27, 7.79, 48.78], [-7.6, -1.34, 48.94], [-7.32, 6.44, 48.84], [-2.99, 0.2, 48.61], [-9.9, 5.58, 46.53], [-0.66, 0.97, 46.4], [-2.96, 7.9, 46.37], [-5.29, 7.12, 46.3], [-5.3, -0.58, 46.44], [-7.6, 6.35, 46.46], [-2.98, 7.89, 44.03], [-7.59, -1.34, 44.03], [-7.59, 6.35, 44.03], [-2.98, 0.2, 44.03], [-9.9, 5.58, 41.64], [-0.67, 0.97, 41.64], [-2.98, 7.89, 41.64], [-5.29, 7.12, 41.64], [-5.29, -0.57, 41.64], [-7.59, 6.35, 41.64], [-2.98, 7.89, 39.25], [-7.59, -1.34, 39.25], [-7.59, 6.35, 39.25], [-2.98, 0.2, 39.25], [-9.9, 5.58, 36.85], [-0.67, 0.97, 36.85], [-2.98, 7.89, 36.85], [-5.29, 7.12, 36.85], [-5.29, -0.57, 36.85], [-7.59, 6.35, 36.85], [-2.98, 7.89, 34.46], [-7.59, -1.34, 34.46], [-7.59, 6.35, 34.46], [-2.98, 0.2, 34.46], [-9.91, 5.59, 32.16], [-0.65, 0.92, 32.11], [-3.02, 7.91, 32.1], [-5.3, 7.12, 31.89], [-5.26, -0.59, 31.95], [-7.59, 6.37, 32.08], [-2.69, 8.03, 29.44], [-7.59, -1.29, 29.92], [-8.0, 5.91, 29.38], [-3.02, 0.2, 29.16], [-5.21, 6.63, 27.08], [-6.11, -0.22, 27.24], [-9.21, 5.06, 27.64]], "largest_force_eV_per_A": 0.056}, "notes_on_the_results": {"warnings": ["Alone, the slab of SiC has states deep in its gap, as a face that isn't fully reconstructed does. Its bare levels, the dipole and the work may therefore be far from a real surface's, and so may the line-up where the crystals hardly bond.", "Ca₃SnO's bare levels, and so the dipole, are those of its partly filled plane, and may be far from a real surface's. So may the line-up, where the crystals hardly bond.", "r²SCAN all but closes Ca₃SnO's gap, so its edges are less sure.", "The joined cell has rearranged, moving an atom of Si in SiC by 3.2 Å and an atom of Ca in Ca₃SnO by 3.0 Å, and another search could end elsewhere.", "The crystals have begun to react or mix, and the values include that. These atoms have lost at least half of their shortest bonds to their own crystal, and are bonded to the other: 3 Ca of Ca₃SnO (from O to C) and 2 O of Ca₃SnO (from Ca to Si).", "Alone, the slab of SiC has rearranged, moving an atom of Si by 3.5 Å, much as in the joined cell. Its bare levels are that slab's, and the work is measured against it."]}, "run_times": ["structure search with the learned potential PET-MAD and D3 (280 atoms): 900 s on 16 vCPUs (AMD EPYC).", "r²SCAN+rVV10 potentials and edges of a bulk crystal in our DFT code, 2 runs (2 to 5 atoms): 4 to 6 s each on 16 vCPUs (AMD EPYC, Intel Xeon).", "HSE06 band edges of a bulk crystal in our DFT code, 2 runs (2 to 5 atoms): 8 s each on 16 vCPUs (AMD EPYC, Intel Xeon).", "r²SCAN+rVV10 relaxation of a slab in our DFT code, 5 runs (100 to 280 atoms): 101 to 1,667 s each on 16 vCPUs (Intel Xeon).", "r²SCAN+rVV10 single point of a slab in our DFT code, 5 runs (100 to 280 atoms): 37 to 299 s each on 16 vCPUs (AMD EPYC, Intel Xeon)."]}